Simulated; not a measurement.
{"formula": "RaNbO3", "space_group": "Pm-3m", "property": "plasma frequency and Fermi velocity", "method": {"name": "r²SCAN", "program": "The DFT code and BoltzTraP2 26.3.1", "known_error": "In our tests on 28 metals, its plasma frequencies missed the measured ones by 13% in the median and were mostly too high, most of all in the magnets Fe and FeSn, at 1.7 and 2.6 times the measured."}, "notes": ["BoltzTraP2 interpolated the bands from 110 irreducible k-points. The sums over the Fermi surface are at 300 K, without spin–orbit coupling. The plasma frequency is Drude's, unscreened. All electrons are taken to have one mean free path λ, which isn't calculated. Correlations that make electrons heavier are left out.", "The remaining notes are on the crystal's structure and ground state.", "Nearly all the compounds of Ra from which the hull is built are copies of like elements' compounds, so a missing competing phase is likelier than usual."], "values": {"plasma_frequency_eV": 4.53, "rms_fermi_velocity_1e5_m_per_s": 6.58, "resistivity_times_mean_free_path_1e-16_ohm_m2": 15.7}, "structure": {"cell": {"a": 4.145}, "sites": [["Ra", "1a", 0, 0, 0], ["Nb", "1b", 0.5, 0.5, 0.5], ["O", "3c", 0, 0.5, 0.5]], "relaxed_in": "r²SCAN", "starting_structure": "a guess, made by putting other elements into another crystal's structure, with its cell estimated from like compounds, by learned potentials and a fit to DFT's volumes"}, "ground_state": {"method": "r²SCAN", "program": "dft", "energy_above_hull_meV_per_atom": 0, "magnetic_order": "none"}, "notes_on_the_results": {"notes": ["On their own k-mesh, these sums have 0.26 states per eV and atom at the Fermi level."]}, "run_times": {"this_property": ["r²SCAN single point with band energies, 3 runs (5 atoms, 686 k-points): from 6 s (bands at 56 k-points) to 23 s (bands at 320 k-points) on 4 vCPUs (Intel Xeon), summing to 37 s.", "BoltzTraP2, band interpolation and Boltzmann transport, 2 runs (5 atoms, 3 bands): 6 s (56 irreducible k-points) and 6 s (110 irreducible k-points) on 4 vCPUs (AMD EPYC).", "Together these used 3.3 vCPU-minutes."]}}